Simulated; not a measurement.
{"reaction": "NbI5 + Si2H6 → Nb(SiH3)I4 + SiH3I", "what": "Silylation in the gas: I on Nb changes places with SiH3 on the Si of Si2H6.", "about": "One reaction of two uncharged molecules in the gas. The first is a precursor for atomic layer or chemical vapour deposition, a fragment of one or the product of its earlier exchanges, and the other a co-reactant, etchant, by-product or radical that it may meet. Such reactions run where doses overlap, and are only analogues of those on a surface. The reaction was listed by rule, so the same pair may react faster in another way, and its molecules may never have been made. Each is taken as a monomer, though some, such as BH3 and many of Al's, dimerise. Formulas show which atoms are joined, and no multiple bonds.", "method": {"program": "PySCF 2.15.1, in Gaussian basis sets with density fitting. Elements beyond Kr have scalar-relativistic core potentials, and lighter ones no relativity.", "search": "The learned potential OrbMol-v2 searched each molecule's shapes, conformers and spins. It sought the path from random guesses with the bonds half made, and by drawing the free molecules together, and followed each saddle down on both sides. Isomers of one complex are taken to interconvert freely.", "structures": "The lowest few forms of each molecule and the lowest path's saddles were relaxed in ωB97X-D3(BJ), in def2-TZVP with def2-SVP on C and H. So were that path's intermediates, and the reactants' complex and the deepest one where the potential binds them by over 34 kJ/mol, in one whole spin. That functional also gave the harmonic vibrations (by finite differences), the dipoles, the Mayer bond orders and the Hirshfeld charges, whose free atoms are spherical, spin-restricted Hartree–Fock ones.", "energies": "Single points on those structures in def2-TZVPD, with no counterpoise correction. ωB97M-V is the main method, and each molecule has the spin that is lowest in it. Open shells are unrestricted, and so is a singlet saddle, pair's complex or molecule with a partly filled d shell, where ωB97X-D3(BJ) finds that lower. Those states were tested for stability only in that functional, from which the others start. The d⁰ molecules of Cr, Ru and Os were tested too, unless a doubt says otherwise, but are taken as open shells only where all four functionals prefer that by 8 kJ/mol or more, since exact exchange favours it. Other singlet molecules are restricted and untested. r²SCAN has no exact exchange, and usually puts barriers too low. Spin–orbit coupling is left out, but for the levels of free O, OH and halogen atoms, which are from separate first-order PBE0 runs in our DFT code.", "CCSD(T)": "On restricted Hartree–Fock orbitals with a frozen core, in def2-TZVPP, plus MP2's change on going to def2-QZVPP. It isn't extrapolated to a complete basis. Transition metals' outer s and p shells, and the d shells of Ga to Br and In to I, are correlated in these valence bases with no counterpoise correction, which overbinds their saddles and complexes (by up to 26 kJ/mol, or 39%, in a few tests in MP2).", "thermal_terms": "Ideal gases at 1 bar, of rigid rotors with unscaled harmonic vibrations, each in one conformer. The entropy of modes under about 100 cm⁻¹ is damped by Grimme's formula. All the methods share these terms."}, "known_errors": ["Against measurements on small molecules, ωB97M-V missed three of our five marks. Its reaction enthalpies are off by 7 kJ/mol on average (8%) in 27 cases with no transition metal, which passed, and by 20 (24%) in 14 with one, which missed. Its 16 rates of abstraction are off threefold on average, which passed. Its 12 other rates are off twentyfold, and their changes between like cases by 106%, which missed. The worst are its only two of transition metals: Ti(NMe2)4 with NH3 is ten million times too slow, for no known reason, and Fe(CO)4 with H2, which changes spin, 20,000 times too fast. Its 20 activation energies are off by 7 kJ/mol (42%), which missed. In that order CCSD(T), which lacks that Ti case, is off by 6%, 16%, elevenfold, eightfold and 21%. Four more cases have no calculated rate. Nearly all the rates are of silanes and germanes, and none is of Mo, W, Ru, Rh or Ir, nor of an exchange between centres, a silylation, an addition to an oxo or a transfer of O.", "In 47 random cases with a rate, most of them small, a separate search from other random starts gave one over ten times higher in 1 (2%), by 300,000 times, and over ten times lower in 2.", "DFT refines only the potential's lowest saddle for a stage, unless that fails. "], "molecules": {"NbI5": {"spin": "singlet", "reacting_bonds": ["Nb–I 2.60 Å, order 1.27"], "charges_e": ["Nb +0.46"], "dipole_D": 0.14, "symmetry_number": 6}, "Si2H6": {"spin": "singlet", "reacting_bonds": ["Si–Si 2.33 Å, order 0.95"], "charges_e": ["Si +0.20"], "dipole_D": 0.0, "symmetry_number": 6}, "Nb(SiH3)I4": {"spin": "singlet", "reacting_bonds": ["Nb–Si 2.61 Å, order 0.93"], "charges_e": ["Nb +0.41"], "dipole_D": 0.71, "symmetry_number": 2}, "SiH3I": {"spin": "singlet", "reacting_bonds": ["Si–I 2.42 Å, order 1.14"], "charges_e": ["Si +0.28"], "dipole_D": 1.18, "symmetry_number": 3}}, "reaction_enthalpy_at_298_K_kJ_mol": {"ωB97M-V": -12.1, "PW6B95-D3(BJ)": 7.9, "PBE0-D3(BJ)": 5.7, "r²SCAN-D4": 15.1, "CCSD(T)": 5.4, "range": "27.2 kJ/mol, 294% of their mean size", "signs": "differ"}, "of_which_zero_point_kJ_mol": 3.6, "reaction_entropy_at_298_K_J_mol_K": 5.3, "ωB97M-V_reaction_free_energy_at_1_bar_kJ_mol": {"100 °C": -14.2, "200 °C": -14.9, "300 °C": -15.6, "400 °C": -16.3}, "paths": [{"whole_spin": "singlet", "tries": 216, "path": "The lowest found, which DFT didn't confirm whole, so it has no rate. A lower one may exist.", "stages": [{"no_saddle_in_DFT": "The potential has one between the reactants' complex and the products' complex. DFT converged one from it, but its descents didn't reach those minima.", "electronic_energy_of_the_potentials_saddle_over_the_free_reactants_kJ_mol": {"ωB97M-V": 110.2, "PW6B95-D3(BJ)": 84.3, "PBE0-D3(BJ)": 88.4, "r²SCAN-D4": 104.3, "range": "25.9 kJ/mol, 27% of their mean size", "signs": "agree"}}], "lowest_complexes_found": [{"what": "the products' complex", "enthalpy_over_the_free_reactants_at_298_K_kJ_mol": {"ωB97M-V": -26.7, "PW6B95-D3(BJ)": -16.0, "PBE0-D3(BJ)": -15.5, "r²SCAN-D4": 13.4, "range": "40.1 kJ/mol, 224% of their mean size", "signs": "differ"}, "entropy_at_298_K_J_mol_K": -158.3, "parting": ["Nb–I 4.04 Å, order 0.06", "Si–Si 4.33 Å, order 0.00"], "forming": ["Nb–Si 2.45 Å, order 1.03", "Si–I 2.45 Å, order 1.04"], "other_bonds_between_the_two": ["Nb–H 2.04 Å, order 0.34", "I–Si 3.00 Å, order 0.28"], "charge_on_the_first_reactants_atoms_e": 0.0}]}], "run_times": ["search over shapes, conformers and spins, with the learned potential OrbMol-v2, 4 runs (5 to 9 atoms): 15 to 25 s each on 4 vCPUs (AMD EPYC, Intel Xeon).", "ωB97X-D3(BJ) relaxations and vibrations, and single points in four functionals, in PySCF, 2 runs (6 to 9 atoms): 2,190 to 2,734 s each on 8 vCPUs (AMD EPYC).", "ωB97X-D3(BJ) relaxations and vibrations, and single points in four functionals, in PySCF, 2 runs (5 to 8 atoms): 50 to 60 s each on 4 vCPUs (AMD EPYC).", "search for a reaction's path, with the learned potential OrbMol-v2, 2 runs (14 atoms): 228 to 514 s each on 16 vCPUs (Intel Xeon).", "ωB97X-D3(BJ) saddle search and vibrations, and single points in four functionals, in PySCF (14 atoms): 19,972 s on 16 vCPUs (AMD EPYC).", "ωB97X-D3(BJ) relaxation of a complex, its vibrations, and single points in four functionals, in PySCF (14 atoms): 3,859 s on 16 vCPUs (AMD EPYC).", "CCSD(T) in a triple-zeta basis, and MP2 in that and a quadruple-zeta one, in PySCF, 2 runs (6 to 9 atoms): 2,899 to 3,879 s each on 32 vCPUs (AMD EPYC).", "CCSD(T) in a triple-zeta basis, and MP2 in that and a quadruple-zeta one, in PySCF, 2 runs (5 to 8 atoms): 39 to 59 s each on 4 vCPUs (AMD EPYC)."]}